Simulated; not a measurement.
{"formula": "Y3Sc3IrSi2", "space_group": "P-62m", "property": "a calculation that gave no result", "of": {"calculation": "magnetocrystalline anisotropy", "settings": {"functional": "r2SCAN", "self-consistent": false}}, "method": {"name": "magnetocrystalline anisotropy, for the crystal as relaxed in r²SCAN", "program": "dft"}, "caution": "The crystal's structure or ground state is in some doubt; see the notes after the results.", "structure": {"cell": {"a": 7.475, "c": 4.204}, "sites": [["Y", "3f", 0.4118, 0, 0], ["Sc", "3g", 0.7584, 0, 0.5], ["Ir", "1a", 0, 0, 0], ["Si", "2d", "1/3", "2/3", 0.5]], "relaxed_in": "r²SCAN", "starting_structure": "a guess, made by putting other elements into another crystal's structure, and relaxing or resizing it with learned potentials"}, "ground_state": {"method": "r²SCAN", "program": "dft", "energy_above_hull_meV_per_atom": 0, "magnetic_order": "ferromagnetic"}, "notes_on_the_results": {"notes": ["The anisotropy is not settled, since the spins' response to spin–orbit coupling could not be solved.", "The remaining notes are on the crystal's structure and ground state.", "DFT often gives a metal weak moments that the real one lacks, so this one's may not be real."]}, "run_times": {"this_calculation": ["r²SCAN single point with force-theorem magnetic anisotropy, stopped by an error (9 atoms, 225 k-points, spin-polarised): 39 s on 16 vCPUs (AMD EPYC)."]}}